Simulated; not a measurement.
{"formula": "ZrNb6Cl18", "space_group": "R-3", "property": "band gap", "method": {"name": "HSE06, without phonons or spin–orbit coupling, but for the values that name the coupling", "program": "dft", "known_error": "We have no test on such crystals, and in our tests on other compounds of early transition metals HSE06 was usually wider than the measured gap, mostly an edge of absorption, by 0.4 to 1.0 eV."}, "notes": ["Coordinates of k are in the reciprocal axes of the conventional cell."], "values": {"band_gap_eV": 1.26, "gap_type": "indirect", "valence_top_at": "zone-boundary point k = (0, 0, 1.5)", "conduction_bottom_at": "zone-boundary point k = (0.5, 0, 0.5)", "least_direct_gap_eV": 1.32, "least_direct_gap_at": "zone-boundary point k = (0, 0, 1.5)", "band_gap_with_spin_orbit_eV": 1.25}, "structure": {"cell": {"a": 9.218, "c": 25.033}, "sites": [["Zr", "3a", 0, 0, 0], ["Nb", "18f", 0.0446, 0.1992, 0.5471], ["Cl", "18f", 0.0313, 0.2344, 0.9432], ["Cl", "18f", 0.0487, 0.2462, 0.1678], ["Cl", "18f", 0.0523, 0.2355, 0.3884]], "relaxed_in": "r²SCAN+rVV10", "starting_structure": "a guess, made by putting other elements into another crystal's structure, and relaxing or resizing it with learned potentials"}, "ground_state": {"method": "r²SCAN+rVV10", "program": "dft", "energy_above_hull_meV_per_atom": 0, "band_gap_eV": 0.88, "magnetic_order": "none"}, "notes_on_the_results": {"notes": ["The gap with spin–orbit coupling is HSE06's, less the 0.01 eV that the coupling takes from the gap in r²SCAN on this structure."]}, "run_times": {"this_property": ["HSE06 single point with band energies (25 atoms, 3×3×3 k-mesh, bands at 3 k-points): 54 s on 16 vCPUs (Intel Xeon).", "HSE06 single point (25 atoms, 3×3×3 k-mesh): 48 s on 16 vCPUs (Intel Xeon).", "r²SCAN single point (25 atoms, 16 k-points): 26 s on 4 vCPUs (Intel Xeon).", "r²SCAN single point (25 atoms, 4×4×4 k-mesh): 10 s on 16 vCPUs (Intel Xeon).", "r²SCAN single point with band energies, 2 runs (25 atoms, 50 k-points): 16 s (bands at 10 k-points) and 28 s (bands at 40 k-points) on 16 vCPUs (Intel Xeon).", "r²SCAN+SOC single point with band energies (25 atoms, 3×3×3 k-mesh, with a search for the band edges over many further k-points): 25 s on 16 vCPUs (Intel Xeon).", "Together these used 50 vCPU-minutes.", "Of these, the runs added for a study of the band edges with spin–orbit coupling (methods run: r²SCAN, r²SCAN+SOC) used 23 vCPU-minutes.", "A calculation may also rest on runs that weren't added for it."]}}